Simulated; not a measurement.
{"film": "amorphous Ga–Zn oxide (Ga:Zn = 1:5)", "defect": "a doubly ionised oxygen vacancy", "series": "Oxygen vacancies in whole cells of amorphous In–Ga–Zn oxides, from film to film", "method": "Plane-wave PAW DFT in our DFT code, at the one k-point (¼, ¼, ¼) and at the film's own fixed lattice. r²SCAN found the structures, with the middle of a smooth cutoff at 330 eV in the searches and then at 540 eV. HSE06, DD-PBE0 and HISS are single points at those structures, at 510 eV. DD-PBE0 has 1/ε∞ = 0.288 of exact exchange, by the film's calculated ε∞, and HISS is a double range-separated hybrid. An even number of electrons was relaxed without spin, and then tested for a lower magnetic state in r²SCAN, but not in the hybrids. \"HSE06, relaxed\" has each structure converged again in HSE06. The search alone was at the k-point (½, ½, ½). A site is named by the metals about its O in the perfect film. A vacancy's site is the O's place that is left over when all O are matched to those by the least movement. The vacancy was relaxed at every O, and again with each near O halfway into it. Further starts came from a learned potential, which relaxed nine hard shakes at every O, and annealed the 16 lowest sites for 16 ps at up to 900 K. The neutral vacancy was relaxed at every O and about the lowest ionised forms, with metals drawn together, but had no anneal of its own, which may raise the level. A neutral form counts only if it keeps its electrons, though one that gives them to the conduction band may lie lower. A minimum or a hop wasn't kept if its atoms that move over 0.5 Å (16 or more, for a neutral form) form a chain across the cell, and so join their own images. A glass can relax for good when it's disturbed. So at low or limiting minima the defect was undone and the film relaxed, and any gain of over 0.05 eV was added back there, and at each minimum that is nearer to that film than to the first. That test can miss a gain, so a low site may still owe some of its depth to one. It can also find a gain that a form hadn't taken, which puts that form too high. A vacancy's O was put back in its own place and in other holes, 24 of them for the lowest sites. Hops between those minima were then tried in rounds, the likeliest to carry the flow first, by nudged elastic bands, and each saddle was converged and relaxed down both sides. It gets the lesser of their gains, and lies no lower than either. A converged elastic band also joins its own ends, at its top, and a low one that failed to was run longer, with twice the images. A band can step over a narrow saddle or a gain, or pass through a minimum or a hop that spans the cell, and so may join its ends too low. A minimum's chain across the cell was counted from the first film. But once the search had ended, up to two refused minima of charge +2 were tested further, if they lay over 0.05 eV under the lowest and had no chain as counted from a film that had relaxed for good. Each was kept if it stayed that low after more tests for a gain, and also after allowing for its change against plain vacancies in a cell four times as large. A gain that those tests found was also added back at any kept minimum that is nearer to its film than to every earlier one. The long-range barrier is the top of the lowest way that was found from a site to its own periodic image, over the cell's lowest site, without the zero-point energy. The diffusivity D is that of one defect in equilibrium on the whole periodic network, as the mean of three axes. The search aims at the lowest way in any direction, so D is often that of one channel, which repeats from cell to cell. Rates are from harmonic transition-state theory with quantum modes and no thermal expansion, times Skodje and Truhlar's tunnelling factor for a parabolic barrier. A prefactor is one saddle's rate divided by exp(−barrier/kT), so it includes the zero-point energy, which the barrier leaves out. Every method's rate has r²SCAN's prefactor, in which any other mode within 15 cm⁻¹ of zero counts as 15. The modes are the whole cell's, at the search's settings. A site's share of the time includes its vibrations' free energy, and a rate from the lowest site counts only for that site's share. Only the sites and saddles that matter most were converged at 540 eV, and have their own hybrids and modes. The rest keep the search's energies, moved as those moved on average, though a hybrid can reorder them by a few tenths of an eV. A linear fit of ours, of the hybrids' energies to interatomic distances, then picked any further minima of charge +2 that a hybrid might put under the lowest, and up to three of those were converged too. One was passed over if it lay in another relaxed film, or if its own or a neighbour's undoing showed a gain in r²SCAN, or by that fit one of over half its depth in a hybrid. No value is the fit's. It also picked saddles to converge, where their assumed heights made a hybrid's way across seem too low or too high. A step's free energy is never taken as lower than that of either end. Where unconverged minima more than halved D in that way, the weightiest were converged too. A missed hop would make D too low, and a missed deeper site too high. A real film also has rarer and deeper sites than one cell, and other defects that trap, so fewer defects should move more slowly there. A formation energy has the Fermi level at the same method's conduction edge, with the atoms at rest, counts O from ½O₂ and H from ½H₂, and has Kumagai and Oba's correction for a charge's images, as the mean over the cell's converged structures at that charge. The level is the Fermi level at which the lowest forms that were found at the two charges tie, wherever they lie in the cell. It's counted from that edge, so one in the gap is negative. D is the vacancy's, as the net flow of O that it carries, and not a tracer's. D at the edge is for the Fermi level at the conduction edge, if the ionised vacancy freely becomes the cell's lowest neutral one, which is assumed not to move. That one's hops would raise it, and a lower neutral form would lower it. It leaves out the charge +1, and the change in vibrations between those two. In, Ga and Zn count as bonded to O within 2.65, 2.35 and 2.5 Å, and to H within 2.45, 2.2 and 2.25. A bond to O is broken or made if it passes that by 0.15 Å on both sides.", "film's_making": "The film is modelled by 7 cubic, periodic and stoichiometric cells of 150 atoms, with no surface and no hydrogen of their own. A learned potential cooled each from a melt, at 30 K/ps from 1,900 to 700 K, at no pressure. Most compositions were cooled more slowly, but those like this one then tend to crystallise. 1 more of this film's cells was dropped for beginning to crystallise. r²SCAN relaxed the cells to zero pressure, though a cube keeps a shear stress of about 1 GPa, and aged them: it put a vacancy (neutral, and +2) or a proton at each O, or a hydride beside each metal atom, relaxed, undid that and relaxed again, and kept any form that was over 0.04 eV lower with no O–O or metal–metal bond. A wider search can still find lower ones. A sputtered or ALD film isn't made so, and its structure may differ.", "known_errors": "An ionised vacancy's change fills much of so small a cell, so one cell's figures are rough. In six cells of different compositions, r²SCAN's search went on with more starts at every O, about 65% more hops and a longer anneal at 1,000 K. That found a lower way across in three, by 0.10 to 0.32 eV, and moved the barrier by 0.13 eV (root mean square; 9%) and D at 300 °C by 0.9 of a decade. In 12 cells the lowest site and the two weightiest saddles were converged again in a cell eight times as large, in r²SCAN at the lower cutoff and with no new search. The heights of 19 saddles moved by 0.27 eV (root mean square; 19% of the mean barrier), and by up to 0.8, while 5 didn't converge. None of those cells was of lowered density. A minimum that is nearer to several relaxed films than to the first takes the greatest of their gains, which may be too much. At the search's own sites every method takes r²SCAN's gain, which the lowest has in about a third of the cells. Some of a site's depth in a hybrid may be a gain of the film's that r²SCAN lacks. The remaining tests were of single hops in such films. At the full cutoff and with opposite finite differences, 12 hops' r²SCAN prefactors moved by 0.08 of a decade (root mean square; 20%), but the harmonic approximation itself wasn't tested. At the same structures, 31 r²SCAN barriers differed in VASP by 0.05 eV (root mean square; 6%). Against the RPA at the same structures, 36 barriers of defects with H were on average 12% lower in r²SCAN, and 7 to 8% in HSE06 and DD-PBE0, while HISS's scattered by 12%. For 24 of bare vacancies, the root mean square difference was 5% in HSE06 and DD-PBE0, 10% in r²SCAN and 14% in HISS.", "lab_check": "We found no measured barrier or rate that is known to be this defect's, so these values are unchecked. Models of films' anneals and transistors' drift that were built on like calculations have missed their tests against measurements.", "cell": {"name": "cell 3", "atoms": "Ga12 Zn60 O78", "side_Å": 12.41, "film's_density_g/cm³": 5.27, "defects_per_cm³": "5e+20"}, "search": "597 relaxations and 630 tried hops gave 528 minima and 297 saddles that were kept. Of those, 5 sites and 12 tops were converged at 540 eV and kept, which in r²SCAN at 300 °C have 100% of the defect's time and 72% of the resistance. The main ones are given.", "lowest_sites": [{"site": "O 75 (Zn4)", "film's_change": {"furthest_move": "Zn by 2.50 Å", "move_over_0.5_Å": "10 Zn and 8 O", "bonds_broken": "17 Zn–O", "bonds_made": "12 Zn–O"}, "over_the_lowest_eV": {"r²SCAN": 0.0, "HSE06": 0.0, "DD-PBE0": 0.0, "HISS": 0.0, "HSE06, relaxed": 0.0}, "share_of_the_defect's_time_in_r²SCAN": {"100 °C": "99%", "400 °C": "87%"}}, {"site": "O 75 (Zn4)", "film's_change": {"furthest_move": "Zn by 2.52 Å", "move_over_0.5_Å": "8 Zn and 9 O", "bonds_broken": "14 Zn–O", "bonds_made": "11 Zn–O"}, "over_the_lowest_eV": {"r²SCAN": 0.16, "HSE06": 0.19, "DD-PBE0": 0.18, "HISS": 0.17, "HSE06, relaxed": 0.19}, "share_of_the_defect's_time_in_r²SCAN": {"100 °C": "1%", "400 °C": "11%"}}], "lowest_way_across_in_r²SCAN": {"steps": 17, "sites": "O 105 (Zn4), O 146 (GaZn3), O 83 (Zn4), O 120 (GaZn3), O 94 (Zn3), O 96 (Zn4), O 116 (Zn4), O 112 (GaZn3), O 105 (Zn4)"}, "limiting_steps": [{"step": "the film rearranges about the defect", "top": "a saddle", "sites": ["GaZn3", "Zn4"], "O_moves_Å": 1.37, "film's_change": {"furthest_move": "O by 1.37 Å", "move_over_0.5_Å": "1 O, 1 Ga and 1 Zn", "bonds_broken": "1 Ga–O and 1 Zn–O", "bonds_made": "1 Ga–O and 1 Zn–O"}, "moving_O's_metals": "Zn at 1.87 Å (3 O), Zn at 1.90 Å (4 O), Zn at 1.97 Å (5 O)", "atoms_within_3.5_Å_of_the_moving_O_xyz": "O 0.00 0.00 0.00; Zn 0.64 -0.99 -1.45; Zn -1.02 1.52 -0.51; Zn -0.25 -0.50 1.89; Ga 2.20 1.70 0.49; O 1.15 2.50 -0.70; O 1.43 -1.94 1.71; O -1.46 1.11 2.48; O -1.04 1.36 -2.57; Zn 0.92 1.76 -2.47; O 1.91 0.03 -2.53; Zn -2.69 -1.80 0.41; O -1.87 -1.71 2.10", "imaginary_wavenumber_cm⁻¹": 108, "over_the_lowest_site_eV": {"r²SCAN": 1.61, "HSE06": 1.77, "DD-PBE0": 1.72, "HISS": 1.7, "HSE06, relaxed": 1.77}, "prefactor_from_r²SCAN's_lowest_site_THz": {"100 °C": 0.18, "200 °C": 0.21, "300 °C": 0.23, "400 °C": 0.24}, "share_of_the_network's_resistance_in_r²SCAN": {"100 °C": "59%", "400 °C": "22%"}, "sets_the_barrier_in": ["r²SCAN"]}, {"step": "O moves into the vacancy", "top": "a saddle", "sites": ["GaZn3", "GaZn3"], "O_moves_Å": 1.54, "film's_change": {"furthest_move": "O by 1.54 Å", "move_over_0.5_Å": "4 O, 2 Ga and 1 Zn", "bonds_broken": "2 Ga–O and 2 Zn–O", "bonds_made": "2 Ga–O and 2 Zn–O"}, "moving_O's_metals": "Zn at 1.93 Å (4 O), Zn at 1.94 Å (4 O), Zn at 1.95 Å (4 O)", "atoms_within_3.5_Å_of_the_moving_O_xyz": "O 0.00 0.00 0.00; Zn -0.69 -0.35 1.77; Zn -1.28 0.99 -1.08; Zn 0.26 -1.93 -0.19; Ga 1.55 1.90 -0.06; O 0.24 2.28 -1.31; O 0.01 -2.30 1.76; O 2.03 -2.24 -0.93; O 3.02 0.90 -0.35; O -2.59 -0.50 1.91; Zn 2.83 -0.49 -1.61; O 0.23 0.19 3.34; O -2.85 1.83 -0.47; O 1.75 2.38 1.76", "imaginary_wavenumber_cm⁻¹": 71, "over_the_lowest_site_eV": {"r²SCAN": 1.69, "HSE06": 1.73, "DD-PBE0": 1.65, "HISS": 1.5, "HSE06, relaxed": 1.73}, "prefactor_from_r²SCAN's_lowest_site_THz": {"100 °C": 0.38, "200 °C": 0.57, "300 °C": 0.71, "400 °C": 0.81}, "share_of_the_network's_resistance_in_r²SCAN": {"100 °C": "10%", "400 °C": "19%"}, "sets_the_barrier_in": ["HSE06", "HSE06, relaxed"]}, {"step": "the film rearranges about the defect", "top": "a saddle", "sites": ["GaZn3", "Zn4"], "O_moves_Å": 1.36, "film's_change": {"furthest_move": "O by 1.36 Å", "move_over_0.5_Å": "1 O, 1 Ga and 1 Zn", "bonds_broken": "1 Ga–O and 1 Zn–O", "bonds_made": "1 Ga–O and 1 Zn–O"}, "moving_O's_metals": "Zn at 1.87 Å (3 O), Zn at 1.90 Å (4 O), Zn at 1.97 Å (5 O)", "atoms_within_3.5_Å_of_the_moving_O_xyz": "O 0.00 0.00 0.00; Zn 0.62 -1.03 -1.43; Zn -1.00 1.53 -0.54; Zn -0.29 -0.52 1.88; Ga 2.15 1.69 0.46; O 1.10 2.47 -0.75; O 1.40 -1.97 1.68; O -1.50 1.09 2.47; O -1.08 1.33 -2.60; O 1.85 -0.03 -2.57; Zn 0.89 1.71 -2.52; O -1.92 -1.73 2.07; Zn -2.78 -1.80 0.41; O 3.42 0.37 0.28", "imaginary_wavenumber_cm⁻¹": 107, "over_the_lowest_site_eV": {"r²SCAN": 1.65, "HSE06": 1.81, "DD-PBE0": 1.76, "HISS": 1.72, "HSE06, relaxed": 1.81}, "prefactor_from_r²SCAN's_lowest_site_THz": {"100 °C": 0.13, "200 °C": 0.16, "300 °C": 0.18, "400 °C": 0.19}, "share_of_the_network's_resistance_in_r²SCAN": {"100 °C": "12%", "400 °C": "8%"}}, {"step": "the film rearranges about the defect", "top": "a saddle", "sites": ["Zn4", "GaZn3"], "O_moves_Å": 1.42, "film's_change": {"furthest_move": "O by 1.42 Å", "move_over_0.5_Å": "2 O, 1 Ga and 1 Zn", "bonds_broken": "1 Ga–O and 2 Zn–O", "bonds_made": "1 Ga–O and 1 Zn–O"}, "moving_O's_metals": "Zn at 1.87 Å (3 O), Zn at 1.90 Å (4 O), Zn at 1.95 Å (5 O)", "atoms_within_3.5_Å_of_the_moving_O_xyz": "O 0.00 0.00 0.00; Zn 0.61 -0.97 -1.47; Zn -1.03 1.53 -0.45; Zn -0.24 -0.49 1.88; Ga 2.23 1.71 0.44; O 1.14 2.51 -0.72; O 1.43 -2.00 1.64; O -1.03 1.37 -2.47; O -1.49 1.15 2.41; Zn 0.91 1.78 -2.49; O 1.88 0.02 -2.58; Zn -2.65 -1.83 0.34; O -1.88 -1.70 2.04", "imaginary_wavenumber_cm⁻¹": 104, "over_the_lowest_site_eV": {"r²SCAN": 1.67, "HSE06": 1.78, "DD-PBE0": 1.72, "HISS": 1.66, "HSE06, relaxed": 1.78}, "prefactor_from_r²SCAN's_lowest_site_THz": {"100 °C": 0.093, "200 °C": 0.12, "300 °C": 0.14, "400 °C": 0.15}, "share_of_the_network's_resistance_in_r²SCAN": {"100 °C": "5%", "400 °C": "5%"}, "sets_the_barrier_in": ["HISS"]}, {"step": "the film rearranges about the defect", "top": "a saddle", "sites": ["GaZn3"], "O_moves_Å": 1.17, "film's_change": {"furthest_move": "O by 1.17 Å", "move_over_0.5_Å": "2 O, 1 Ga and 3 Zn", "bonds_broken": "1 Ga–O and 2 Zn–O", "bonds_made": "1 Ga–O and 3 Zn–O"}, "moving_O's_metals": "Zn at 1.87 Å (4 O), Zn at 1.88 Å (3 O), Zn at 2.02 Å (4 O)", "atoms_within_3.5_Å_of_the_moving_O_xyz": "O 0.00 0.00 0.00; Zn 1.86 0.18 -0.13; Zn -1.50 0.73 0.87; Zn 0.05 -1.88 0.72; Ga -0.01 0.68 -2.51; O 1.84 -2.14 -0.13; O 1.74 1.03 -2.10; O -1.23 -0.62 -2.60; O -2.93 -0.45 0.65; O -1.38 -2.92 -0.08; O -1.23 2.29 1.96; O 1.47 2.97 0.04", "imaginary_wavenumber_cm⁻¹": 111, "over_the_lowest_site_eV": {"r²SCAN": 1.53, "HSE06": 1.7, "DD-PBE0": 1.69, "HISS": 1.75, "HSE06, relaxed": 1.7}, "prefactor_from_r²SCAN's_lowest_site_THz": {"100 °C": 6.5, "200 °C": 6.4, "300 °C": 6.4, "400 °C": 6.4}, "share_of_the_network's_resistance_in_r²SCAN": {"100 °C": "0%", "400 °C": "0%"}, "sets_the_barrier_in": ["DD-PBE0"]}], "long-range_barrier_eV": {"r²SCAN": 1.61, "HSE06": 1.73, "DD-PBE0": 1.69, "HISS": 1.67, "HSE06, relaxed": 1.73}, "its_range_across_methods": {"eV": 0.12, "percent_of_their_mean": 7}, "that_barrier_plus_the_lowest_site's_formation_energy_eV": {"r²SCAN": 4.27, "HSE06": 4.7, "DD-PBE0": 5.71, "HISS": 5.86, "HSE06, relaxed": 4.71}, "plainly_relaxed_vacancies_over_the_lowest_site_in_r²SCAN_eV": {"least": 0.39, "median": 1.69}, "level_(+2/0)_between_the_lowest_forms,_from_the_conduction_edge_eV": {"r²SCAN": -0.02, "HSE06": -0.25, "DD-PBE0": -0.74, "HISS": -0.68, "HSE06, relaxed": -0.26}, "diffusivity": {"100 °C": {"log10_of_D_in_cm²/s": {"r²SCAN": -24.6, "HSE06": -26.0, "DD-PBE0": -25.0, "HISS": -24.7, "HSE06, relaxed": -26.0}, "range_in_decades": 1.4, "log10_of_D_at_the_edge": {"r²SCAN": -25.3, "HSE06": -32.7, "DD-PBE0": -45.0, "HISS": -43.1, "HSE06, relaxed": -33.0}}, "200 °C": {"log10_of_D_in_cm²/s": {"r²SCAN": -19.8, "HSE06": -20.9, "DD-PBE0": -20.2, "HISS": -19.8, "HSE06, relaxed": -20.9}, "range_in_decades": 1.1, "log10_of_D_at_the_edge": {"r²SCAN": -20.4, "HSE06": -26.2, "DD-PBE0": -35.9, "HISS": -34.3, "HSE06, relaxed": -26.4}}, "300 °C": {"log10_of_D_in_cm²/s": {"r²SCAN": -16.7, "HSE06": -17.6, "DD-PBE0": -17.0, "HISS": -16.7, "HSE06, relaxed": -17.6}, "range_in_decades": 0.9}, "400 °C": {"log10_of_D_in_cm²/s": {"r²SCAN": -14.5, "HSE06": -15.3, "DD-PBE0": -14.8, "HISS": -14.5, "HSE06, relaxed": -15.3}, "range_in_decades": 0.8, "log10_of_D_at_the_edge": {"r²SCAN": -15.0, "HSE06": -19.0, "DD-PBE0": -25.8, "HISS": -24.6, "HSE06, relaxed": -19.2}}}, "Arrhenius_fit_of_D": {"activation_energy_eV": {"r²SCAN": 1.67, "HSE06": 1.78, "DD-PBE0": 1.69, "HISS": 1.71, "HSE06, relaxed": 1.78}, "log10_of_D0_in_cm²/s": {"r²SCAN": -2.0, "HSE06": -1.9, "DD-PBE0": -2.1, "HISS": -1.7, "HSE06, relaxed": -1.9}}, "notes": ["The defect was undone at 67 minima of charge +2, and the film gained under 0.05 eV at each."], "run_times": ["rough r²SCAN relaxations of a search, in our DFT code, 238 runs (150 atoms): 40 to 1,918 s each on 4 vCPUs (AMD EPYC, Intel Xeon).", "rough r²SCAN searches for saddles, from guesses or nudged elastic bands, with their descents, in our DFT code, 604 runs (149 atoms): 62 to 3,613 s each on 4 vCPUs (AMD EPYC, Intel Xeon).", "rough r²SCAN nudged elastic bands with twice the images, and their saddles and descents, in our DFT code, 2 runs (149 atoms): 1,092 to 1,167 s each on 8 vCPUs (AMD EPYC).", "r²SCAN relaxation and single point, in our DFT code, 5 runs (149 atoms): 196 to 413 s each on 8 vCPUs (Intel Xeon).", "single points in HSE06, DD-PBE0, HISS, with the search for lower states, in our DFT code, 17 runs (149 atoms): 36 to 68 s each on one H100.", "HSE06 relaxation and single point, in our DFT code, 5 runs (149 atoms): 19 to 34 s each on one H100.", "the whole cell's rough r²SCAN force constants, by finite differences, in our DFT code, 17 runs (149 atoms): 98 to 166 s each on one H100.", "r²SCAN saddle search and single point, in our DFT code, 12 runs (149 atoms): 162 to 721 s each on 8 vCPUs (AMD EPYC, Intel Xeon).", "HSE06 saddle search and single point, in our DFT code, 12 runs (149 atoms): 21 to 27 s each on one H100.", "the molecule O₂ in each method, in our DFT code (2 atoms): 270 s on 8 vCPUs (AMD EPYC)."]}